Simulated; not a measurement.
{"series": "Paramagnetic pairs with Hf on a site of Zr in monoclinic ZrO₂, at the charge +1", "what_changes": "its partner (a small v is a vacancy)", "about": "These values are gathered from the members' own records, and the series may have further members that aren't given here. A pair of members is compared in the methods that have both. The methods disagree on it if two put it in opposite orders, each by more than any stated margin, and it's otherwise too close to tell if one is within that margin. Signs are counted likewise. A percentage is null where the mean size is within the margin. Agreement between methods doesn't show that they're right.", "quantities": [{"quantity": "the principal hyperfine coupling of ¹⁷O, for the shell and along the axis where it's largest in HSE06, in MHz", "methods_and_checks": ["These are calculated by DFT in VASP, in HSE06, a dielectric-dependent PBE0, r²SCAN and PBEsol, all at HSE06's static structure, with no spin–orbit coupling. Even in the hybrids, a small isotropic part can be off by tens of per cent or more for that reason, as each record's tests on radicals show. Each cell has one k-point. For the same spin density a coupling goes as 1/S. Against measured couplings, HSE06's median error in size was 7% for nuclei other than transition-metal guests' own, which passed our check, and 39% for those, which missed it: d³ and d⁵ ions were too small, and the d⁷ and d⁸ ions of Co, Ni and Cu too large."], "members": [{"member": "C_O, S = 1/2", "note": "on site 2 of O's 2 kinds (3 Zr at a mean 2.09 Å in the crystal); a small coupling of Zr is rough", "HSE06": -34.5, "DD-PBE0": -34.0, "r²SCAN": -44.2, "PBEsol": -29.6}, {"member": "Ge_Zr, S = 1/2", "note": "a small coupling of Zr is rough", "HSE06": -288.0, "DD-PBE0": -276.0, "r²SCAN": -301.0, "PBEsol": -193.0}, {"member": "O_i, S = 1/2", "note": "a small coupling of Zr is rough; never the lowest charge", "HSE06": -252.0, "DD-PBE0": -241.0, "r²SCAN": -256.0, "PBEsol": -187.0}, {"member": "Y_Zr, S = 1", "note": "a small coupling of Zr is rough", "HSE06": -144.0, "DD-PBE0": -138.0, "r²SCAN": -148.0, "PBEsol": -88.7}], "agreement": {"margin": 1.0, "all methods": {"on_each_member's_sign": {"agree": 4, "disagree": 0}, "on_each_pair's_order": {"agree": 6, "disagree": 0}}, "DD-PBE0 against HSE06": {"on_each_member's_sign": {"agree": 4, "disagree": 0}, "on_each_pair's_order": {"agree": 6, "disagree": 0}, "mean_difference": 7.38, "mean_absolute_difference_as_percent_of_the_mean_size": 4.1, "mean_absolute_difference_in_changes_between_members_as_percent_of_their_mean_size": 4.5}, "r²SCAN against HSE06": {"on_each_member's_sign": {"agree": 4, "disagree": 0}, "on_each_pair's_order": {"agree": 6, "disagree": 0}, "mean_difference": -7.68, "mean_absolute_difference_as_percent_of_the_mean_size": 4.3, "mean_absolute_difference_in_changes_between_members_as_percent_of_their_mean_size": 3.8}, "PBEsol against HSE06": {"on_each_member's_sign": {"agree": 4, "disagree": 0}, "on_each_pair's_order": {"agree": 6, "disagree": 0}, "mean_difference": 55.0, "mean_absolute_difference_as_percent_of_the_mean_size": 30.6, "mean_absolute_difference_in_changes_between_members_as_percent_of_their_mean_size": 32.2}}}, {"quantity": "the principal hyperfine coupling of ⁹¹Zr, for the shell and along the axis where it's largest in HSE06, in MHz", "methods_and_checks": ["These are calculated by DFT in VASP, in HSE06, a dielectric-dependent PBE0, r²SCAN and PBEsol, all at HSE06's static structure, with no spin–orbit coupling. Even in the hybrids, a small isotropic part can be off by tens of per cent or more for that reason, as each record's tests on radicals show. Each cell has one k-point. For the same spin density a coupling goes as 1/S. Against measured couplings, HSE06's median error in size was 7% for nuclei other than transition-metal guests' own, which passed our check, and 39% for those, which missed it: d³ and d⁵ ions were too small, and the d⁷ and d⁸ ions of Co, Ni and Cu too large."], "members": [{"member": "C_O, S = 1/2", "note": "on site 2 of O's 2 kinds (3 Zr at a mean 2.09 Å in the crystal); a small coupling of Zr is rough", "HSE06": -20.6, "DD-PBE0": -20.9, "r²SCAN": -19.4, "PBEsol": -23.2}, {"member": "Ge_Zr, S = 1/2", "note": "a small coupling of Zr is rough", "HSE06": 10.2, "DD-PBE0": 9.81, "r²SCAN": 9.79, "PBEsol": 8.66}, {"member": "O_i, S = 1/2", "note": "a small coupling of Zr is rough; never the lowest charge", "HSE06": 10.2, "DD-PBE0": 9.11, "r²SCAN": 8.93, "PBEsol": 7.21}, {"member": "Y_Zr, S = 1", "note": "a small coupling of Zr is rough", "HSE06": 12.6, "DD-PBE0": 12.4, "r²SCAN": 11.5, "PBEsol": 9.49}], "agreement": {"margin": 1.0, "all methods": {"on_each_member's_sign": {"agree": 4, "disagree": 0}, "on_each_pair's_order": {"agree": 4, "disagree": 0, "too_close_to_tell": 2}}, "DD-PBE0 against HSE06": {"on_each_member's_sign": {"agree": 4, "disagree": 0}, "on_each_pair's_order": {"agree": 5, "disagree": 0, "too_close_to_tell": 1}, "mean_difference": -0.495, "mean_absolute_difference_as_percent_of_the_mean_size": 3.7, "mean_absolute_difference_in_changes_between_members_as_percent_of_their_mean_size": 2.8}, "r²SCAN against HSE06": {"on_each_member's_sign": {"agree": 4, "disagree": 0}, "on_each_pair's_order": {"agree": 5, "disagree": 0, "too_close_to_tell": 1}, "mean_difference": -0.395, "mean_absolute_difference_as_percent_of_the_mean_size": 7.4, "mean_absolute_difference_in_changes_between_members_as_percent_of_their_mean_size": 8.1}, "PBEsol against HSE06": {"on_each_member's_sign": {"agree": 4, "disagree": 0}, "on_each_pair's_order": {"agree": 4, "disagree": 0, "too_close_to_tell": 2}, "mean_difference": -2.56, "mean_absolute_difference_as_percent_of_the_mean_size": 19.1, "mean_absolute_difference_in_changes_between_members_as_percent_of_their_mean_size": 5.1}}}]}